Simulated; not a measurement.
{"formula": "SrY6OsBr12", "space_group": "R-3", "property": "plasma frequency and Fermi velocity", "method": {"name": "r²SCAN+rVV10", "program": "The DFT code and BoltzTraP2 26.3.1", "known_error": "In our tests on 28 metals, its plasma frequencies missed the measured ones by 13% in the median and were mostly too high, most of all in the magnets Fe and FeSn, at 1.7 and 2.6 times the measured."}, "notes": ["BoltzTraP2 interpolated the bands from 172 irreducible k-points. The sums over the Fermi surface are at 300 K, without spin–orbit coupling. The plasma frequency is Drude's, unscreened. All electrons are taken to have one mean free path λ, which isn't calculated. Correlations that make electrons heavier are left out.", "These are the figures of the magnetic order that is given, and can change much with that order.", "The remaining notes are on the crystal's structure and ground state.", "Without a U, r²SCAN+rVV10 can turn an insulating oxide or halide with moments into a metal.", "r²SCAN+rVV10 can give a metal moments that are too large, or that the real one lacks, and can choose the wrong order."], "structure": {"cell": {"a": 14.527, "c": 10.46}, "sites": [["Sr", "3a", 0, 0, 0], ["Y", "18f", 0.0439, 0.1685, 0.3552], ["Os", "3b", 0, 0, 0.5], ["Br", "18f", 0.0166, 0.5836, 0.1599], ["Br", "18f", 0.0488, 0.1819, 0.8199]], "relaxed_in": "r²SCAN+rVV10", "starting_structure": "a guess, made by putting other elements into a known structure and scaling its cell"}, "values": {"plasma_frequency_eV": 0.7, "rms_fermi_velocity_1e5_m_per_s": 1.82, "resistivity_times_mean_free_path_1e-16_ohm_m2": 189, "lowest_plasma_frequency_eV": 0.49, "highest_plasma_frequency_eV": 0.78, "resistivity_times_mean_free_path_along_best_axis_1e-16_ohm_m2": 153, "resistivity_times_mean_free_path_along_worst_axis_1e-16_ohm_m2": 353, "spin_polarisation_of_current_percent": -100}, "ground_state": {"method": "r²SCAN+rVV10", "program": "dft", "energy_above_hull_meV_per_atom": 1, "magnetic_order": "ferromagnetic", "kind_of_order_is_decided_in_this_method": false}, "notes_on_the_results": {"notes": ["The plasma frequency is 0.78 eV in the ab plane and 0.49 along c, with a root mean square of 0.70.", "The resistivity times λ is 153 × 10⁻¹⁶ Ω m² in the ab plane and 353 along c, with a harmonic mean of 189.", "The mean plasma frequency is 0.00 eV for the majority spin and 0.70 eV for the minority spin, which add in squares. In these sums the two spins have 0.00 and 0.18 states per eV and atom. With one relaxation time, the current's spin polarisation is 100%, in favour of the minority spin.", "The remaining notes are on the crystal's structure and ground state.", "The ground state's Fermi level lies about 0.3 eV below a gap of about 0.5 eV, with 2 holes between them for every 20 atoms.", "Spin–orbit coupling takes the ground state's density of states at the Fermi level from 0.22 to 0.14 per eV per atom."]}, "run_times": {"this_property": ["r²SCAN+rVV10 single point with band energies, 5 runs (20 atoms, 162 k-points, spin-polarised): from 53 s (bands at 172 k-points) to 6.2 min (bands at 320 k-points) on 16 vCPUs, summing to 14 min.", "BoltzTraP2, band interpolation and Boltzmann transport, 3 runs (20 atoms, 5 bands): from 2 s (23 irreducible k-points) to 2 s (172 irreducible k-points) on 4 vCPUs (AMD EPYC), summing to 6 s.", "Together these used 3.7 vCPU-hours."]}}